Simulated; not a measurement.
{"title": "Ordered monolayers of R–NH₂ (R = butyl) on bare β-Ga₂O₃(010), rebuilt into ridges", "method": "Plane-wave PAW DFT in VASP 6.6.1, at 0 K with no vibrations. rev-vdW-DF2 relaxed the structures, and r²SCAN+rVV10, optB88-vdW and BEEF-vdW are single points on those. The three vdW-DFs use VASP's recommended PAW datasets at 500 eV, and r²SCAN+rVV10 harder ones at 600 eV. The single points have real-space projectors, a dipole correction and on a metal a finer mesh of k-points than the relaxations. Smearing is Gaussian, of 0.15 eV on a metal and otherwise 0.03, and energies are extrapolated to none. At each density, rigid molecules with extended chains were packed from random starts, the learned potential PET-MAD-S with D3 relaxed and varied the best of those, and DFT relaxed the lowest few. The free molecule is the lowest of up to four conformers, with its chain extended. A second search on the potential began from the lowest arrangements of the heads and their protons that it had found with ethyl tails.", "known_errors": "This kind of calculation missed our marks against measured monolayers, each of which was compared at its measured density, or else at the one with the lowest energy per molecule. For 33 layers the change of work function was off by 0.5 to 0.6 eV (69 to 87%, by the functional), mostly too negative, which is about as poor as guessing one value. Only 8 of those were measured from a clean face, and there rev-vdW-DF2 was off by 0.4 eV (56%). The tilts of 22 were off by 23° (109%), mostly too large. The thicknesses of 13 were off by 18%, and the densities of 18 by 19%, both mostly too small. The energies are unchecked. A second, harder search of 55 random layers found a packing over 0.1 eV lower for 3 of them, by up to 0.3 eV (16%). It moved their changes of work function, which depend strongly on the packing, by about 0.14 eV (12%) on average, and by up to 1.6 eV. Finer k-points moved 16 layers' energies by at most 0.02 eV (0.3% on average). The layer is a perfect crystal with at most three molecules in its cell, on a perfect face. So small a cell can space the heads unevenly, which overstates a layer's crowding. A real layer has disordered chains, domains and pinholes, and may rebuild the face, as thiolates do on Cu, Ag and Au by binding adatoms. The search started from the stated form of the head, with acidic protons free to move, so another form may be lower. No barrier to forming the layer, or to its falling apart, was calculated. The energies leave out the entropy that a gas loses on binding, and any solvent, so they don't by themselves say which density forms. ", "face": {"name": "bare β-Ga₂O₃(010), rebuilt into ridges", "made": "The slab was cut from the bulk crystal, with 6 planes, of which the lowest 2 are held. Its back is bare and relaxed. A wide search with a learned potential then found this form, in which a quarter of the top plane's Ga, each with two O, have moved on top of the rest, in rows, so that no Ga on that side has only three O. In rev-vdW-DF2, in our DFT code and a larger cell, it's 0.9 eV per nm² lower than the relaxed cut. It keeps the lattice constants of r²SCAN+rVV10, and was relaxed again in each layer's own cell.", "caveat": "A layer may bind the face as it was cut so much more strongly as to undo this form, which the search didn't try."}, "molecule": {"formula": "C₄H₁₁N", "smiles": "NCCCC", "R": "butyl"}, "equation": "R–NH₂ → RNH₂*", "notation": "* marks what is on the face, and a negative energy is downhill from the clean face and the gas. A tilt is from the face's normal, and the thickness runs from the clean face's highest atom to each molecule's highest, both other than H, and is averaged over the cell's molecules. The change of work function is that of the vacuum level over the face, against that under the slab. It leaves out band bending.", "layers": [{"molecules_per_nm²": 4.37, "area_per_molecule_Å²": 22.9, "molecules_in_the_cell": 3, "k_points": "2×3", "energy_of_the_equation_per_molecule_eV": {"rev-vdW-DF2": -1.47, "r²SCAN+rVV10": -1.64, "optB88-vdW": -1.68, "BEEF-vdW": -1.05}, "energy_per_area_in_rev-vdW-DF2_eV_per_nm²": -6.4, "change_of_work_function_eV": {"rev-vdW-DF2": -2.81, "r²SCAN+rVV10": -2.86, "optB88-vdW": -2.82, "BEEF-vdW": -2.82}, "tilt_of_each_tail_degrees": [28, 41, 44], "thickness_Å": 4.0, "gauche_bonds_within_the_cell's_tails": 0, "each_molecule's_bonds_to_the_face_Å": ["N–Ga 2.15", "N–Ga 2.19", "N–Ga 2.12"], "packings_relaxed_with_the_potential": 240, "DFT's_other_packings_above_it_eV_per_molecule": [0.02, 0.04]}, {"molecules_per_nm²": 2.91, "area_per_molecule_Å²": 34.4, "molecules_in_the_cell": 2, "k_points": "2×3", "energy_of_the_equation_per_molecule_eV": {"rev-vdW-DF2": -1.72, "r²SCAN+rVV10": -1.91, "optB88-vdW": -1.92, "BEEF-vdW": -1.3}, "energy_per_area_in_rev-vdW-DF2_eV_per_nm²": -5.0, "change_of_work_function_eV": {"rev-vdW-DF2": -2.32, "r²SCAN+rVV10": -2.36, "optB88-vdW": -2.32, "BEEF-vdW": -2.32}, "tilt_of_each_tail_degrees": [71, 51], "thickness_Å": 2.7, "gauche_bonds_within_the_cell's_tails": 0, "each_molecule's_bonds_to_the_face_Å": ["N–Ga 2.12", "N–Ga 2.07"], "packings_relaxed_with_the_potential": 240, "DFT's_other_packings_above_it_eV_per_molecule": [0.02, 0.03]}, {"molecules_per_nm²": 1.46, "area_per_molecule_Å²": 68.7, "molecules_in_the_cell": 1, "k_points": "2×3", "energy_of_the_equation_per_molecule_eV": {"rev-vdW-DF2": -2.07, "r²SCAN+rVV10": -2.29, "optB88-vdW": -2.26, "BEEF-vdW": -1.7}, "energy_per_area_in_rev-vdW-DF2_eV_per_nm²": -3.0, "change_of_work_function_eV": {"rev-vdW-DF2": -1.7, "r²SCAN+rVV10": -1.73, "optB88-vdW": -1.7, "BEEF-vdW": -1.7}, "tilt_of_each_tail_degrees": [61], "thickness_Å": 2.2, "gauche_bonds_within_the_cell's_tails": 0, "each_molecule's_bonds_to_the_face_Å": ["N–Ga 2.03"], "packings_relaxed_with_the_potential": 215, "DFT's_other_packings_above_it_eV_per_molecule": [0.11, 0.11]}], "between_the_densities": {"molecules_per_nm²_with_the_lowest_energy_per_molecule": {"rev-vdW-DF2": 1.46, "r²SCAN+rVV10": 1.46, "optB88-vdW": 1.46, "BEEF-vdW": 1.46}, "one_density_is_within_0.05_eV_of_the_lowest_in_every_method": true, "energy_of_each_added_molecule_eV": {"from 1.46 to 2.91 per nm²": {"rev-vdW-DF2": -1.4, "r²SCAN+rVV10": -1.5, "optB88-vdW": -1.6, "BEEF-vdW": -0.9}, "from 2.91 to 4.37 per nm²": {"rev-vdW-DF2": -1.0, "r²SCAN+rVV10": -1.1, "optB88-vdW": -1.2, "BEEF-vdW": -0.5}}, "note": "An added molecule's energy is a small difference between two layers, which magnifies their errors several times."}, "structure_of_one_layer": {"molecules_per_nm²": 4.37, "cell_Å": [[2.884, 11.854, 0.0], [-5.797, 0.0, 0.0], [0.0, 0.0, 36.0]], "atoms_Å": ["Ga -2.88 7.38 1.37 held", "Ga -0.05 4.48 1.37 held", "Ga 1.46 10.06 1.40 held", "Ga -4.38 1.80 1.40 held", "O -1.26 7.88 1.00 held", "O -1.66 3.98 1.00 held", "O 1.37 8.22 1.04 held", "O -4.30 3.64 1.04 held", "O -4.34 0.07 1.01 held", "O 1.42 11.79 1.01 held", "Ga -1.46 0.98 2.49 held", "Ga -1.47 10.88 2.49 held", "Ga -2.79 4.06 2.47 held", "Ga -0.13 7.80 2.47 held", "O 0.07 2.01 2.72 held", "O -2.99 9.85 2.72 held", "O -2.98 2.07 2.68 held", "O 0.05 9.79 2.68 held", "O 0.10 5.85 2.57 held", "O -3.03 6.01 2.57 held", "Ga -2.94 6.94 4.22", "Ga 0.00 4.92 4.22", "Ga 1.53 9.94 4.22", "Ga -4.45 1.91 4.21", "O -1.30 7.78 4.12", "O -1.63 4.08 4.12", "O 1.29 7.96 4.16", "O -4.22 3.90 4.16", "O -1.44 11.83 4.15", "O -1.50 0.03 4.14", "Ga -1.45 1.05 5.69", "Ga -1.47 10.82 5.74", "Ga -2.77 4.07 5.70", "Ga -0.18 7.79 5.72", "O 0.12 1.99 5.71", "O -3.03 2.06 5.66", "O 0.10 9.79 5.66", "O 0.02 5.89 5.79", "O -2.97 5.98 5.79", "Ga -2.89 7.00 7.37", "Ga -0.08 4.87 7.37", "Ga 1.44 9.96 7.12", "Ga -4.39 1.88 7.11", "O -1.33 8.01 7.28", "O -1.65 3.86 7.27", "O -1.38 11.82 7.29", "Ga -2.98 3.86 8.86", "Ga -2.74 0.09 8.57", "Ga -1.48 5.93 9.90", "Ga -0.06 8.09 8.90", "O -4.32 3.82 7.29", "O 0.03 6.03 8.78", "O -3.02 5.85 8.79", "O 1.34 8.05 7.31", "O -3.05 9.88 5.73", "O -1.38 0.05 7.25", "O -3.43 1.86 8.76", "O -1.61 4.10 10.23", "O 0.40 10.05 8.75", "O -1.38 7.74 10.27", "N 1.48 7.87 10.38", "C 1.21 8.39 11.74", "C 2.19 7.86 12.80", "C 2.15 8.62 14.12", "C 3.20 8.12 15.11", "H 1.47 6.84 10.37", "H 2.47 8.09 10.14", "H 0.16 8.15 11.99", "H 1.28 9.49 11.69", "H 1.96 6.80 13.00", "H 3.21 7.89 12.38", "H 1.14 8.55 14.58", "H 2.31 9.70 13.93", "H 3.04 7.06 15.35", "H 4.21 8.22 14.69", "H 3.17 8.69 16.06", "N -4.53 3.67 10.39", "C -4.27 4.30 11.71", "C -3.41 3.41 12.61", "C -2.71 4.18 13.74", "C -1.78 3.29 14.55", "H -5.51 3.87 10.10", "H -4.48 2.64 10.48", "H -5.23 4.54 12.20", "H -3.74 5.24 11.53", "H -4.03 2.60 13.04", "H -2.63 2.96 11.98", "H -3.46 4.65 14.40", "H -2.13 5.01 13.29", "H -2.33 2.46 15.03", "H -1.00 2.85 13.91", "H -1.27 3.85 15.35", "N 1.34 12.43 10.25", "C 2.58 11.64 10.42", "C 3.24 11.87 11.77", "C 4.38 10.89 12.05", "C 5.11 11.21 13.36", "H 1.54 13.44 10.14", "H 0.76 12.36 11.10", "H 3.25 11.89 9.58", "H 2.31 10.58 10.29", "H 3.61 12.91 11.84", "H 2.48 11.77 12.57", "H 5.09 10.88 11.20", "H 3.99 9.86 12.08", "H 4.40 11.23 14.21", "H 5.88 10.47 13.59", "H 5.59 12.21 13.33"]}, "run_times": ["rev-vdW-DF2 relaxation of a molecule in VASP, with the learned potential PET-MAD-S choosing the steps, 2 runs (16 atoms): 189 to 276 s each on 32 vCPUs (AMD EPYC).", "single points of a molecule in VASP, in rev-vdW-DF2, optB88-vdW, BEEF-vdW (16 atoms): 224 s on 32 vCPUs (AMD EPYC).", "single points of a molecule in VASP, in r²SCAN+rVV10 (16 atoms): 197 s on 32 vCPUs (Intel Xeon).", "search over packings with the learned potential PET-MAD-S and D3, 36 runs (80 to 108 atoms): 244 to 953 s each on 32 vCPUs (AMD EPYC, Intel Xeon).", "rev-vdW-DF2 relaxation in VASP, with the learned potential PET-MAD-S choosing the steps, 13 runs (60 to 108 atoms): 391 to 1,244 s each on 32 vCPUs (AMD EPYC, Intel Xeon).", "single points in VASP, in rev-vdW-DF2, optB88-vdW, BEEF-vdW, 4 runs (60 to 108 atoms): 728 to 1,200 s each on 32 vCPUs (Intel Xeon).", "single points in VASP, in r²SCAN+rVV10, 4 runs (60 to 108 atoms): 1,995 to 4,390 s each on 32 vCPUs (AMD EPYC, Intel Xeon).", "single points in VASP, in rev-vdW-DF2, with spin, 3 runs (76 to 108 atoms): 521 to 635 s each on 32 vCPUs (AMD EPYC, Intel Xeon).", "search over packings with the learned potential PET-MAD-S and D3, 18 runs (70 to 76 atoms): 239 to 687 s each on 16 vCPUs (AMD EPYC, Intel Xeon)."]}